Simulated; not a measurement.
{"material": "Fdd2 Y₃Ge₅(011) on Cm InGa₃N₄(010) [wurtzite (11-20)]", "family": "metals on semiconductors and insulators", "design": {"substrate": "InGa3N4", "film": "Y3Ge5", "fit": 1}, "method": "One abrupt interface between two stoichiometric slabs in vacuum, at 0 K, with the film strained to the substrate. Indices are on the axes of each space group's standard setting. Each crystal was relaxed beforehand in r²SCAN+rVV10 in VASP. The learned potential PET-MAD ranked its faces and endings, and with D3 chose the arrangement, and but for magnetic metals and some other magnets set the film's thinning and inner displacements and each slab's far face, which DFT holds as they are. r²SCAN+rVV10 in our DFT code (PAW, 480 eV, dipole correction) relaxed up to 6 Å on each side of the interface, and the same atoms of each slab alone, for up to three pairs of endings. The values are those of the pair with the highest work of separation less the cost of its two cuts, which is the potential's less what the bare slabs gain in DFT. Band edges are those of the unstrained bulk crystals in HSE06, plus any spin–orbit shift from r²SCAN in VASP, lined up by the atoms' potentials in each slab's middle, and followed to the interface along any field there.", "check_against_measurements": {"summary": "The barriers were compared with published measurements on 249 pairs, whatever face was measured and with a pair's two barriers related by its measured gap, and were 0.45 eV off for electrons and 0.53 for holes (root mean square), with the largest misses on wide gaps. Their differences between two substrates under one metal beat predicting none, though for electrons only narrowly without the gaps of over 5 eV, but those between two metals on one substrate didn't: they were 0.44 eV off against 0.38, though 70% of those measured at 0.2 eV or more had the right sign. The works were compared with those of 62 pairs, mostly from liquid drops on ceramics or glass and then raised by 28% (the median by which the solid metals' calculated surface energies exceed their liquids' measured surface tensions), and were 0.76 J/m² too high on average, most of all on nitrides, SiC and diamond, and their differences were worse than predicting none (1.04 against 0.54 J/m²). The dipole is unchecked. Where two metals' barriers were calculated to differ by 0.65 eV or more, the measured difference was typically a third of that, so a ranking of metals is the calculation's, and may not hold in real contacts. The 25 electron barriers that were calculated at 0.6 eV or less, with 1.5 eV or more for holes, were 0.5 eV too low on average. About a fifth of the library was added after this comparison: most of its magnets, ordered alloys and semimetals, every crystal of over 24 atoms, and those with Pr, Nd or a noble gas. Eleven electron barriers with those metals, seven of them Cr's, were then 0.77 eV off, or 0.43 without Cr on BN, which was 2.2 eV too low. Three more were stopped unfinished.", "properties": {"electron barrier": {"bar": "missed, with an error in a change of substrate of 0.63 eV, against a bar of 0.40 and 1.31 for predicting no change", "least_change_taken_as_resolved": "0.65 eV"}, "hole barrier": {"bar": "missed, with an error in a change of substrate of 0.80 eV, against a bar of 0.40 and 1.71 for predicting no change", "least_change_taken_as_resolved": "0.8 eV"}}, "failed": {"a barrier's change between two metals on one substrate": "an error of 0.44 eV, against a bar of 0.40 and 0.38 for predicting no change", "work of separation": "an error in a change of 1.04 J/m², against a bar of 0.45 and 0.54 for predicting no change"}}, "known_limit": "Against measurements of liquid metals on crystals with a gap, this method's works of separation did worse than predicting no change. They are those of ideal, clean faces, and can be many times the measured ones, above all on diamond, SiC and nitrides. Our DFT code often warns that a k-mesh, which is shifted off Γ, lacks the crystal's symmetry. For 107 bulk crystals with that warning, the HSE06 gaps were within 0.1 eV of VASP's. Its effect on the slabs is untested.", "warnings": ["InGa₃N₄ is a small ordered cell, which stands for a crystal whose mixed atoms are usually disordered. Its gap and band edges may differ from a random one's by a few tenths of an eV.", "Nothing tests how far the two crystals would react in time, or whether this interface could be grown. Other faces, endings or oxygen contents can give very different values."], "caution": "Some of these results are doubtful; see the notes after them.", "substrate": {"formula": "InGa3N4", "space_group": "Cm", "lattice_lengths_A": [12.058, 3.263, 5.677], "face": "(010)", "cells_in_the_ending": 1, "outer_planes_before_relaxing": "InGa₃N₄, InGa₃N₄ at 1.6 Å", "on_the_relaxed_bare_face": "each element's outermost atom lies at a depth of 0.0 Å for N, 0.1 Å for In and 0.4 Å for Ga", "hse06_gap_eV": 2.19, "r2scan_rvv10_gap_without_spin_orbit_coupling_eV": 1.36, "spin_orbit_coupling_included": true, "bare_ionisation_energy_eV": 6.17, "bare_electron_affinity_eV": 3.99}, "film": {"formula": "Y3Ge5", "space_group": "Fdd2", "lattice_lengths_A": [5.744, 17.311, 13.691], "face": "(011)", "cells_in_the_ending": 1, "outer_planes_before_relaxing": "Ge₂, Y₂ at 0.9 Å, Ge₂ at 1.4 Å, Ge₂ at 1.7 Å", "on_the_relaxed_bare_face": "each element's outermost atom lies at a depth of 0.0 Å for Ge and 1.1 Å for Y", "note": "The lattice lengths are the unstrained crystal's, and the bare levels the strained film's.", "bare_work_function_eV": 4.26}, "fit": "1 cell of Y₃Ge₅(011) on 1 of InGa₃N₄(010), with [100] along [001], in 60.5 Å² and 160 atoms; the film is strained by −1.1% and −3.4% in the plane and +1.6% along its normal", "values": {"electron_barrier_eV": 0.31, "hole_barrier_eV": 1.88, "work_of_separation_J_per_m2": 1.86, "shortest_distance_across_A": 1.95, "interface_dipole_eV": -0.03}, "standard_errors": {"electron_barrier_eV": 0.2, "hole_barrier_eV": 0.2, "interface_dipole_eV": 0.2}, "definitions": {"electron_barrier_eV": "The substrate's conduction edge less the Fermi level.", "hole_barrier_eV": "The Fermi level less the substrate's valence edge.", "work_of_separation_J_per_m2": "The energy to part the interface into two relaxed slabs, with the film still strained.", "shortest_distance_across_A": "The shortest distance between an atom of the substrate and one of the film.", "interface_dipole_eV": "How far joining raises the film's levels against the substrate's, from where a common vacuum level puts them.", "standard_errors": "Rough allowances for tied endings, a field in a slab, charge in r²SCAN's bands or a semimetal's gap on the k-mesh. They aren't statistical, and leave out the method's own error."}, "search": ["the learned potential PET-MAD, with D3's dispersion, relaxed 32 placings of 2 pairs of endings, and has a work of separation of 2.00 J/m² for this one", "InGa₃N₄ ends, before relaxing and in one cell of its face, in InGa₃N₄, InGa₃N₄ at 1.6 Å", "Y₃Ge₅ ends, before relaxing and in one cell of its face, in Ge₂, Y₂ at 0.9 Å, Ge₂ at 1.4 Å, Ge₂ at 1.7 Å", "InGa₃N₄'s indices are on its ordered cell's axes, and its (010) is the (11-20) face of its parent wurtzite"], "other_endings": ["in the same DFT with Y₃Ge₅ ending in Y₂, Ge₂ at 0.5 Å, Ge₂ at 0.8 Å, Y₂ at 1.8 Å, which ranks 0.22 J/m² behind: electron barrier 0.18 eV, hole barrier 2.00 eV, dipole −1.27 eV and work of separation 1.68 J/m², with a bare work function of 2.90 eV for Y₃Ge₅ and Y–N nearest across (its joined cell's furthest atom, of Ge, moved 0.51 Å; less sure, for charge in r²SCAN's own bands)"], "bonding": "shortest distance across 1.95 Å (Ge–N, the film's atom first); contacts within 1.17 times their covalent radii and 0.7 Å of both atoms' shortest: Ge–N 3.3 per nm² at 1.95–1.98 Å, Y–N 3.3 per nm² at 2.27–2.32 Å, Ge–Ga 3.3 per nm² at 2.48–2.80 Å, Ge–In 1.7 per nm² at 3.02 Å", "structure": {"cell_A": [[5.677, 0.0, 0.0], [0.051, 10.665, 0.0], [0.0, 0.0, 51.2]], "symbols": "In Ga Ga Ga N N N N In Ga Ga Ga N N N N In Ga Ga Ga N N N N In Ga Ga Ga N N N N In Ga Ga Ga N N N N In Ga Ga Ga N N N N In Ga Ga Ga N N N N In Ga Ga Ga N N N N In Ga Ga Ga N N N N In Ga Ga Ga N N N N In Ga Ga Ga N N N N In Ga Ga Ga N N N N In Ga Ga Ga N N N N In Ga Ga Ga N N N N Y Y Ge Ge Ge Ge Y Y Ge Ge Ge Ge Y Y Ge Ge Y Y Ge Ge Ge Ge Y Y Ge Ge Ge Ge Y Y Ge Ge Y Y Ge Ge Ge Ge Y Y Ge Ge Ge Ge Y Y Ge Ge", "substrate_atoms": 112, "positions_from_the_learned_potential_A": [[2.76, 5.26, 6.82], [1.18, 2.55, 7.12], [2.64, 10.59, 7.09], [1.16, 7.87, 7.17], [2.9, 3.23, 6.88], [0.99, 0.77, 6.66], [2.8, 8.75, 7.0], [0.87, 6.09, 6.82], [5.63, 0.02, 8.34], [3.83, 8.04, 8.48], [5.7, 5.36, 8.4], [3.82, 2.66, 8.45], [5.69, 8.57, 8.53], [3.92, 6.1, 8.37], [0.02, 3.35, 8.47], [3.65, 0.7, 8.48], [2.88, 5.35, 10.06], [0.97, 2.7, 10.13], [2.79, 0.01, 10.12], [0.98, 7.96, 10.14], [2.87, 3.22, 10.11], [1.02, 0.77, 10.05], [2.85, 8.67, 10.13], [0.86, 6.0, 10.09], [0.0, 0.0, 11.73], [3.82, 8.04, 11.73], [5.67, 5.35, 11.73], [3.78, 2.62, 11.73], [0.04, 8.54, 11.73], [3.91, 6.12, 11.73], [5.66, 3.35, 11.73], [3.67, 0.67, 11.73], [2.87, 5.33, 13.36], [0.95, 2.71, 13.36], [2.81, 0.02, 13.36], [0.97, 7.96, 13.36], [2.86, 3.21, 13.36], [1.05, 0.78, 13.36], [2.85, 8.68, 13.36], [0.86, 6.0, 13.36], [0.0, 0.0, 14.99], [3.82, 8.04, 14.99], [5.67, 5.35, 14.99], [3.78, 2.62, 14.99], [0.04, 8.54, 14.99], [3.91, 6.12, 14.99], [5.66, 3.35, 14.99], [3.67, 0.67, 14.99], [2.87, 5.33, 16.62], [0.95, 2.71, 16.62], [2.81, 0.02, 16.62], [0.97, 7.96, 16.62], [2.86, 3.21, 16.62], [1.05, 0.78, 16.62], [2.85, 8.68, 16.62], [0.86, 6.0, 16.62], [0.0, 0.0, 18.25], [3.82, 8.04, 18.25], [5.67, 5.35, 18.25], [3.78, 2.62, 18.25], [0.04, 8.54, 18.25], [3.91, 6.12, 18.25], [5.66, 3.35, 18.25], [3.67, 0.67, 18.25], [2.87, 5.33, 19.89], [0.95, 2.71, 19.89], [2.81, 0.02, 19.89], [0.97, 7.96, 19.89], [2.86, 3.21, 19.89], [1.05, 0.78, 19.89], [2.85, 8.68, 19.89], [0.86, 6.0, 19.89], [0.0, 0.0, 21.52], [3.82, 8.04, 21.52], [5.67, 5.35, 21.52], [3.78, 2.62, 21.52], [0.04, 8.54, 21.52], [3.91, 6.12, 21.52], [5.66, 3.35, 21.52], [3.67, 0.67, 21.52], [2.87, 5.33, 23.15], [0.95, 2.71, 23.15], [2.81, 0.02, 23.15], [0.97, 7.96, 23.15], [2.86, 3.21, 23.15], [1.05, 0.78, 23.15], [2.85, 8.68, 23.15], [0.86, 6.0, 23.15], [0.01, 0.02, 24.81], [3.83, 8.04, 24.75], [5.66, 5.36, 24.74], [3.78, 2.62, 24.73], [0.05, 8.56, 24.78], [3.89, 6.11, 24.83], [5.65, 3.35, 24.73], [3.67, 0.67, 24.8], [2.86, 5.36, 26.52], [0.94, 2.67, 26.29], [2.84, 0.04, 26.46], [1.01, 8.0, 26.37], [2.81, 3.24, 26.32], [1.04, 0.75, 26.52], [2.88, 8.69, 26.42], [0.87, 6.05, 26.35], [0.05, 0.12, 28.32], [3.89, 8.03, 27.93], [5.66, 5.34, 27.88], [3.72, 2.63, 27.92], [0.09, 8.61, 27.99], [3.94, 6.13, 28.18], [5.56, 3.36, 27.82], [3.69, 0.7, 28.08], [2.62, 4.59, 44.53], [3.92, 9.92, 44.54], [5.5, 3.98, 44.32], [1.04, 9.32, 44.32], [2.62, 7.39, 44.16], [3.91, 2.05, 44.17], [5.45, 6.79, 43.14], [1.07, 1.46, 43.13], [5.47, 9.65, 42.06], [1.08, 4.32, 42.05], [2.81, 6.21, 41.89], [3.71, 0.88, 41.9], [2.49, 8.98, 41.24], [4.06, 3.65, 41.25], [5.0, 7.77, 40.39], [1.54, 2.43, 40.39], [5.34, 0.41, 39.41], [1.17, 5.74, 39.41], [2.57, 10.62, 38.76], [3.99, 5.29, 38.76], [5.41, 3.26, 38.56], [1.14, 8.59, 38.56], [2.62, 2.69, 37.65], [3.92, 8.01, 37.65], [2.54, 5.55, 36.65], [3.97, 0.22, 36.64], [0.04, 2.1, 36.35], [0.81, 7.43, 36.35], [5.29, 4.87, 35.82], [1.27, 10.2, 35.82], [2.18, 3.74, 34.92], [4.38, 9.06, 34.92], [2.53, 6.98, 33.96], [3.98, 1.61, 33.94], [5.42, 6.51, 33.27], [1.12, 1.16, 33.25], [2.56, 9.79, 32.98], [3.98, 4.51, 33.18], [5.42, 9.21, 32.17], [1.11, 3.87, 32.23], [5.58, 1.27, 31.01], [1.29, 5.51, 30.03], [2.88, 8.62, 30.63], [3.95, 3.19, 31.06], [2.75, 0.78, 30.17], [4.08, 6.02, 30.46], [0.69, 7.92, 29.71], [1.26, 3.14, 29.21]], "relaxed_positions_A": [[2.76, 5.26, 6.82], [1.18, 2.55, 7.12], [2.64, 10.59, 7.09], [1.16, 7.87, 7.17], [2.9, 3.23, 6.88], [0.99, 0.77, 6.66], [2.8, 8.75, 7.0], [0.87, 6.09, 6.82], [5.63, 0.02, 8.34], [3.83, 8.04, 8.48], [5.7, 5.36, 8.4], [3.82, 2.66, 8.45], [5.69, 8.57, 8.53], [3.92, 6.1, 8.37], [0.02, 3.35, 8.47], [3.65, 0.7, 8.48], [2.88, 5.35, 10.06], [0.97, 2.7, 10.13], [2.79, 0.01, 10.12], [0.98, 7.96, 10.14], [2.87, 3.22, 10.11], [1.02, 0.77, 10.05], [2.85, 8.67, 10.13], [0.86, 6.0, 10.09], [0.0, 0.0, 11.73], [3.82, 8.04, 11.73], [5.67, 5.35, 11.73], [3.78, 2.62, 11.73], [0.04, 8.54, 11.73], [3.91, 6.12, 11.73], [5.66, 3.35, 11.73], [3.67, 0.67, 11.73], [2.87, 5.33, 13.36], [0.95, 2.71, 13.36], [2.81, 0.02, 13.36], [0.97, 7.96, 13.36], [2.86, 3.21, 13.36], [1.05, 0.78, 13.36], [2.85, 8.68, 13.36], [0.86, 6.0, 13.36], [0.0, 0.0, 14.99], [3.82, 8.04, 14.99], [5.67, 5.35, 14.99], [3.78, 2.62, 14.99], [0.04, 8.54, 14.99], [3.91, 6.12, 14.99], [5.66, 3.35, 14.99], [3.67, 0.67, 14.99], [2.87, 5.33, 16.62], [0.95, 2.71, 16.62], [2.81, 0.02, 16.62], [0.97, 7.96, 16.62], [2.86, 3.21, 16.62], [1.05, 0.78, 16.62], [2.85, 8.68, 16.62], [0.86, 6.0, 16.62], [0.0, 0.0, 18.25], [3.82, 8.04, 18.25], [5.67, 5.35, 18.25], [3.78, 2.62, 18.25], [0.04, 8.54, 18.25], [3.91, 6.12, 18.25], [5.66, 3.35, 18.25], [3.67, 0.67, 18.25], [2.87, 5.33, 19.89], [0.95, 2.71, 19.89], [2.81, 0.02, 19.89], [0.97, 7.96, 19.89], [2.86, 3.21, 19.89], [1.05, 0.78, 19.89], [2.85, 8.68, 19.89], [0.86, 6.0, 19.89], [0.0, 0.0, 21.52], [3.82, 8.04, 21.52], [5.67, 5.35, 21.52], [3.78, 2.62, 21.52], [0.04, 8.54, 21.52], [3.91, 6.12, 21.52], [5.66, 3.35, 21.52], [3.67, 0.67, 21.52], [2.87, 5.33, 23.15], [0.95, 2.71, 23.15], [2.81, 0.02, 23.15], [0.97, 7.96, 23.15], [2.86, 3.21, 23.15], [1.05, 0.78, 23.15], [2.85, 8.68, 23.15], [0.86, 6.0, 23.15], [0.01, 0.01, 24.83], [3.83, 8.03, 24.76], [5.67, 5.36, 24.75], [3.78, 2.63, 24.74], [0.05, 8.56, 24.77], [3.9, 6.1, 24.83], [5.65, 3.35, 24.72], [3.67, 0.67, 24.79], [2.88, 5.36, 26.54], [0.94, 2.67, 26.29], [2.84, 0.04, 26.46], [1.0, 8.0, 26.38], [2.81, 3.25, 26.3], [1.04, 0.75, 26.51], [2.88, 8.7, 26.4], [0.89, 6.05, 26.34], [0.08, 0.14, 28.35], [3.88, 8.07, 27.96], [5.69, 5.34, 27.87], [3.71, 2.62, 27.91], [0.1, 8.62, 28.02], [3.97, 6.16, 28.17], [5.56, 3.36, 27.81], [3.7, 0.7, 28.06], [2.63, 4.55, 44.6], [3.93, 9.88, 44.61], [5.51, 3.94, 44.38], [1.05, 9.28, 44.39], [2.62, 7.35, 44.23], [3.92, 2.01, 44.24], [5.46, 6.75, 43.2], [1.08, 1.42, 43.2], [5.48, 9.61, 42.12], [1.09, 4.28, 42.12], [2.81, 6.17, 41.96], [3.72, 0.84, 41.97], [2.5, 8.94, 41.31], [4.06, 3.6, 41.31], [5.0, 7.73, 40.46], [1.55, 2.39, 40.46], [5.35, 0.37, 39.48], [1.18, 5.7, 39.47], [2.58, 10.58, 38.82], [3.99, 5.25, 38.83], [5.41, 3.22, 38.63], [1.15, 8.55, 38.63], [2.63, 2.65, 37.72], [3.92, 7.97, 37.71], [2.54, 5.51, 36.71], [3.98, 0.18, 36.71], [0.05, 2.05, 36.42], [0.82, 7.39, 36.42], [5.3, 4.83, 35.89], [1.28, 10.16, 35.89], [2.19, 3.7, 34.99], [4.38, 9.01, 34.99], [2.55, 6.95, 34.04], [4.01, 1.58, 33.99], [5.43, 6.5, 33.31], [1.16, 1.14, 33.33], [2.6, 9.75, 32.97], [4.01, 4.5, 33.22], [5.43, 9.19, 32.21], [1.14, 3.86, 32.28], [5.58, 1.28, 31.14], [1.22, 5.49, 30.04], [2.92, 8.65, 30.52], [3.91, 3.18, 31.11], [2.74, 0.79, 30.17], [4.03, 6.0, 30.44], [0.68, 7.96, 29.75], [1.26, 3.14, 29.21]], "largest_force_eV_per_A": 0.055}, "notes_on_the_results": {"warnings": ["The Fermi level has reached r²SCAN's own conduction band, whose carriers hold it back, so the barriers are less sure. The edges are read just behind the relaxed atoms.", "The joined cell has rearranged, moving an atom of Ge in Y₃Ge₅ by 2.6 Å, and another search could end elsewhere.", "Alone, the slab of Y₃Ge₅ has rearranged, moving an atom of Ge by 2.4 Å, much as in the joined cell. Its bare levels are that slab's, and the work is measured against it."]}, "run_times": ["structure search with the learned potential PET-MAD and D3 (160 atoms): 624 s on 16 vCPUs (AMD EPYC).", "r²SCAN+rVV10 potentials and edges of a bulk crystal in our DFT code (8 atoms): 13 s on 16 vCPUs (AMD EPYC).", "HSE06 band edges of a bulk crystal in our DFT code (8 atoms): 9 s on 16 vCPUs (Intel Xeon).", "r²SCAN+rVV10 relaxation of a slab in our DFT code, 5 runs (48 to 160 atoms): 96 to 541 s each on 16 vCPUs (AMD EPYC).", "r²SCAN+rVV10 single point of a slab in our DFT code, 2 runs (160 atoms): 395 to 497 s each on 60 vCPUs (AMD EPYC).", "r²SCAN+rVV10 single point of a slab in our DFT code, 3 runs (48 to 112 atoms): 83 to 192 s each on 16 vCPUs (Intel Xeon)."]}